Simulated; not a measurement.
{"subject": "Diffusion of Be along the Σ11 (113)[1-10] symmetric tilt boundary of Rh (fcc)", "series": ["Solutes and the host's own atoms diffusing along the Σ11 (113)[1-10] symmetric tilt boundary of Rh (fcc), in which the moving element changes", "Diffusion of Be along grain boundaries of Rh (fcc), in which the boundary changes", "Diffusion of Be along the Σ11 (113)[1-10] symmetric tilt boundary of metals, in which the host changes"], "method": "Plane-wave PAW r²SCAN, at a cutoff of 450 eV, with no spin–orbit coupling, zero-point energy, tunnelling or entropy. The periodic cell has 168 sites and one defect, 8.9 Å from its images. Its size is fixed, as are the atoms at its second boundary, 13.9 Å away. The perfect crystal's cell has 108 sites, and meshes that are about as dense. A learned potential proposed the defect's forms and the hops between them, some of several atoms at once, within about 4.5 Å of the boundary. An optimiser of ours then relaxed on r²SCAN's forces the forms that might be lowest, and the forms and saddles of the lowest routes, aiming at 0.03 eV/Å, on 5 k-points and with a Gaussian smearing of 0.25 eV. Those runs had no spin. It passed by those of the host's hops that the potential, corrected by the case's DFT results, put about 0.3 eV or more under their route's top. Hops in which atoms pass from site to site in a ring round the cell were left out. Each relaxed hop was traced from end to end, in steps that move no atom by more than about 1 Å, so a short one may have no points but its ends and its top. No frequencies were calculated. Each energy is a single point on 24 k-points, with a search for lower electronic states, extrapolated from a smearing of 0.15 eV. There the program solves a few k-points and interpolates to the rest, and the search's trials take a coarser mesh. The other methods are such single points on r²SCAN's deciding structures, on 24 k-points, scaled to their own volume of Rh: PBEsol (360 eV, lengths × 0.9943) and RPBE (360 eV, lengths × 1.0142). Lengths, charges and moments are r²SCAN's. A route is a chain of hops that carries Be on without end, at least partly along the named direction, and its migration barrier is its highest point over that defect's lowest form. A guest and its vacancy or extra atom travel together, within about half the cell's width, so routes on which they part are left out. Each activation energy counts from the lowest state in its own cell, so where the boundary binds the mover it can have a higher one than the crystal and still carry more. An activation energy adds the cost of forming that defect from the lowest state of Be in the same cell, with the host's atoms taken from or given to the perfect crystal.", "known_errors": "In random cases without a gap, a second search, twice as hard and on another potential, changed the easiest direction's value by 0.03 eV on average (2% of the mean value), and by over 0.1 eV in 4 of 32, and the other direction's by 0.02 eV on average (1% of the mean value), and by over 0.1 eV in 3 of 32. In tests, mostly of metals' grain boundaries, a new search in a cell of about twice the area changed the easiest direction's value by 0.15 eV on average (8% of the mean value), and by over 0.1 eV in 7 of 12, and the other direction's by 0.13 eV on average (6% of the mean value), and by over 0.1 eV in 3 of 11. One ordered boundary or interface at 0 K isn't a real one, which is more disordered and has many routes.", "lab_check": "This sort missed its lab check, of activation energies in metals. Differences between guests in one metal were off by 0.41 eV, or 148% of their measured size. Differences between metals' self-diffusion were off by 0.50 eV, or 54% of their measured size. Most guests' measurements are of the triple product, which includes segregation, and were compared with the route's top over the guest in the perfect crystal. The median of three of our higher-energy boundaries stood for a polycrystal. Each was taken in its easiest direction, though a real polycrystal needs the harder ones too.", "clean_boundary": {"method": "r²SCAN", "crystal": "fcc", "sigma": 11, "disorientation_deg": 50.48, "energy_J_m2": 0.515, "excess_volume_A": 0.12, "work_of_separation_J_m2": 4.86, "roomiest_hole_radius_A": 2.05, "roomiest_hole_radius_in_the_bulk_A": 1.9, "repeat_in_coincidence_cells": 1, "found_by": "A search of 3,020 trials on interatomic potentials, ranked by the learned PET-MAD, varied the grains' slide, the boundary's number of atoms and its repeat, at the crystal's composition. r²SCAN relaxed the lowest candidates, and this is the lowest of those that ended soundly, or the simplest that ties with it."}, "in_the_perfect_crystal": [{"defect": "Be on a site", "searched": {"PET-MAD": {"starts": 5, "forms": 1}, "r²SCAN": {"forms": 1}}, "forms": [{"form": "A", "Be": {"neighbours_A": {"Rh": [2.65, 2.65, 2.65, 2.65, 2.65, 2.65, 2.65, 2.65, 2.65, 2.65, 2.65, 2.65]}, "next_atom_beyond_those_A": 3.79, "Voronoi_volume_A3": 13.1, "from_the_nearest_Rh_site_A": 0.0, "Bader_charge_e": 1.5}, "over_the_lowest_form_eV": {"r²SCAN": 0.0}}], "lowest_form_over_the_lowest_state_of_Be_here_eV": {"r²SCAN": 0.0, "PBEsol": 0.0, "RPBE": 0.0}}, {"defect": "Be in place of Rh, with one Rh vacancy", "searched": {"PET-MAD": {"starts": 20, "forms": 5, "paths": 11}, "r²SCAN": {"forms": 4, "paths": 2}}, "forms": [{"form": "A", "Be": {"neighbours_A": {"Rh": [2.65, 2.65, 2.65, 2.65, 2.65, 2.65, 2.65, 2.65, 2.65, 2.65, 2.65, 2.65]}, "next_atom_beyond_those_A": 3.79, "Voronoi_volume_A3": 13.2, "from_the_nearest_Rh_site_A": 0.0, "Bader_charge_e": 1.5}, "emptiest_Rh_site_before_it_was_emptied": {"neighbours_A": {"Rh": [2.69, 2.69, 2.69, 2.69, 2.69, 2.69, 2.69, 2.69, 2.69, 2.69, 2.69, 2.69]}, "next_atom_beyond_those_A": 3.8, "Voronoi_volume_A3": 13.7}, "nearest_atom_to_that_site_now_A": 2.64, "Be_to_that_A": 7.11, "over_the_lowest_form_eV": {"r²SCAN": 0.0}}, {"form": "B", "Be": {"neighbours_A": {"Rh": [2.63, 2.63, 2.63, 2.63, 2.64, 2.65, 2.65, 2.65, 2.65, 2.66, 2.69, 2.69]}, "next_atom_beyond_those_A": 3.78, "Voronoi_volume_A3": 13.2, "from_the_nearest_Rh_site_A": 0.02, "Bader_charge_e": 1.49}, "emptiest_Rh_site_before_it_was_emptied": {"neighbours_A": {"Rh": [2.69, 2.69, 2.69, 2.69, 2.69, 2.69, 2.69, 2.69, 2.69, 2.69, 2.69, 2.69]}, "next_atom_beyond_those_A": 3.8, "Voronoi_volume_A3": 13.7}, "nearest_atom_to_that_site_now_A": 2.64, "Be_to_that_A": 4.68, "over_the_lowest_form_eV": {"r²SCAN": 0.04}}, {"form": "C", "Be": {"neighbours_A": {"Rh": [2.59, 2.62, 2.62, 2.62, 2.62, 2.63, 2.64, 2.65, 2.65, 2.66, 2.66]}, "next_atom_beyond_those_A": 3.75, "Voronoi_volume_A3": 13.8, "from_the_nearest_Rh_site_A": 0.06, "Bader_charge_e": 1.48}, "emptiest_Rh_site_before_it_was_emptied": {"neighbours_A": {"Rh": [2.69, 2.69, 2.69, 2.69, 2.69, 2.69, 2.69, 2.69, 2.69, 2.69, 2.69, 2.69]}, "next_atom_beyond_those_A": 3.8, "Voronoi_volume_A3": 13.7}, "nearest_atom_to_that_site_now_A": 2.62, "Be_to_that_A": 2.75, "over_the_lowest_form_eV": {"r²SCAN": 0.12}}], "lowest_form_over_the_lowest_state_of_Be_here_eV": {"r²SCAN": 1.79, "PBEsol": 2.04, "RPBE": 1.68}, "main_hops": [{"hop": 1, "between_forms": ["C", "C"], "atoms_that_move_A": [["Be", 2.81]], "Be_at_the_top": {"neighbours_A": {"Rh": [2.3, 2.3, 2.3, 2.3]}, "next_atom_beyond_those_A": 2.93, "Voronoi_volume_A3": 16.0, "Bader_charge_e": 1.59}, "top_over_its_two_ends_eV": {"r²SCAN": [0.33, 0.33]}, "top_over_the_lowest_form_eV": {"r²SCAN": 0.45}}, {"hop": 2, "between_forms": ["C", "C"], "atoms_that_move_A": [["Rh", 2.55]], "Rh_at_the_top": {"neighbours_A": {"Be": [2.24], "Rh": [2.41, 2.52, 2.66, 2.66, 2.77]}, "next_atom_beyond_those_A": 3.12, "Voronoi_volume_A3": 17.0, "Bader_charge_e": -0.34}, "top_over_its_two_ends_eV": {"r²SCAN": [1.09, 1.09]}, "top_over_the_lowest_form_eV": {"r²SCAN": 1.21}}], "lowest_route_in_any_direction": {"hops_in_a_repeat": 4, "repeat_A": 2.69, "highest_hop": 2, "migration_barrier_eV": {"r²SCAN": 1.21, "PBEsol": 1.32, "RPBE": 1.1}}}, {"defect": "Be as an interstitial, or on a site beside an interstitial Rh atom", "searched": {"PET-MAD": {"starts": 39, "forms": 4, "paths": 25}, "r²SCAN": {"forms": 1, "paths": 1}}, "forms": [{"form": "A", "Be": {"neighbours_A": {"Rh": [2.08, 2.08, 2.08, 2.08, 2.08, 2.08]}, "next_atom_beyond_those_A": 3.3, "Voronoi_volume_A3": 8.9, "from_the_nearest_Rh_site_A": 1.9, "Bader_charge_e": 1.55}, "over_the_lowest_form_eV": {"r²SCAN": 0.0}}], "lowest_form_over_the_lowest_state_of_Be_here_eV": {"r²SCAN": 1.32, "PBEsol": 1.51, "RPBE": 1.21}, "main_hops": [{"hop": 1, "between_forms": ["A", "A"], "atoms_that_move_A": [["Be", 2.69]], "Be_at_the_top": {"neighbours_A": {"Rh": [1.86, 1.86]}, "next_atom_beyond_those_A": 2.19, "Voronoi_volume_A3": 9.9, "Bader_charge_e": 1.54}, "top_over_its_two_ends_eV": {"r²SCAN": [2.32, 2.32]}, "top_over_the_lowest_form_eV": {"r²SCAN": 2.32}}], "lowest_route_in_any_direction": {"hops_in_a_repeat": 1, "repeat_A": 2.69, "highest_hop": 1, "migration_barrier_eV": {"r²SCAN": 2.32, "PBEsol": 2.37, "RPBE": 2.13}}}], "at_the_boundary": [{"defect": "Be on a site", "searched": {"PET-MAD": {"starts": 20, "forms": 4}, "r²SCAN": {"forms": 3}}, "forms": [{"form": "A", "Be": {"height_A": 1.33, "neighbours_A": {"Rh": [2.45, 2.55, 2.55, 2.56, 2.61, 2.62, 2.65, 2.65, 2.7, 2.71, 2.79]}, "next_atom_beyond_those_A": 3.7, "Voronoi_volume_A3": 13.3, "from_the_nearest_Rh_site_A": 0.07, "Bader_charge_e": 1.5}, "over_the_lowest_form_eV": {"r²SCAN": 0.0}}], "lowest_form_over_the_lowest_state_of_Be_here_eV": {"r²SCAN": 0.04, "PBEsol": 0.0, "RPBE": 0.06}}, {"defect": "Be in place of Rh, with one Rh vacancy", "searched": {"PET-MAD": {"starts": 103, "forms": 73, "paths": 175}, "r²SCAN": {"forms": 13, "paths": 7}}, "forms": [{"form": "A", "Be": {"height_A": 1.32, "neighbours_A": {"Rh": [2.43, 2.51, 2.55, 2.56, 2.6, 2.61, 2.62, 2.67, 2.7, 2.72, 2.79]}, "next_atom_beyond_those_A": 3.69, "Voronoi_volume_A3": 13.1, "from_the_nearest_Rh_site_A": 0.07, "Bader_charge_e": 1.51}, "emptiest_Rh_site_before_it_was_emptied": {"height_A": 1.27, "neighbours_A": {"Rh": [2.53, 2.65, 2.65, 2.65, 2.65, 2.66, 2.69, 2.69, 2.74, 2.74, 2.74]}, "next_atom_beyond_those_A": 3.69, "Voronoi_volume_A3": 14.1}, "nearest_atom_to_that_site_now_A": 2.35, "Be_to_that_A": 3.72, "over_the_lowest_form_eV": {"r²SCAN": 0.0}}, {"form": "B", "Be": {"height_A": 1.32, "neighbours_A": {"Rh": [2.44, 2.54, 2.55, 2.56, 2.61, 2.62, 2.65, 2.66, 2.69, 2.71, 2.8]}, "next_atom_beyond_those_A": 3.69, "Voronoi_volume_A3": 13.2, "from_the_nearest_Rh_site_A": 0.07, "Bader_charge_e": 1.51}, "emptiest_Rh_site_before_it_was_emptied": {"height_A": 1.27, "neighbours_A": {"Rh": [2.53, 2.65, 2.65, 2.65, 2.65, 2.66, 2.69, 2.69, 2.74, 2.74, 2.74]}, "next_atom_beyond_those_A": 3.69, "Voronoi_volume_A3": 14.1}, "nearest_atom_to_that_site_now_A": 2.39, "Be_to_that_A": 5.29, "over_the_lowest_form_eV": {"r²SCAN": 0.02}}, {"form": "C", "Be": {"height_A": 1.33, "neighbours_A": {"Rh": [2.42, 2.53, 2.54, 2.54, 2.58, 2.6, 2.62, 2.7, 2.73, 2.75]}, "next_atom_beyond_those_A": 3.66, "Voronoi_volume_A3": 14.2, "from_the_nearest_Rh_site_A": 0.08, "Bader_charge_e": 1.51}, "emptiest_Rh_site_before_it_was_emptied": {"height_A": 1.27, "neighbours_A": {"Rh": [2.53, 2.65, 2.65, 2.65, 2.65, 2.66, 2.69, 2.69, 2.74, 2.74, 2.74]}, "next_atom_beyond_those_A": 3.69, "Voronoi_volume_A3": 14.1}, "nearest_atom_to_that_site_now_A": 2.38, "Be_to_that_A": 2.73, "over_the_lowest_form_eV": {"r²SCAN": 0.03}}, {"form": "D", "Be": {"height_A": 1.35, "neighbours_A": {"Rh": [2.5, 2.53, 2.53, 2.63, 2.63, 2.63, 2.64, 2.64, 2.65, 2.87]}, "next_atom_beyond_those_A": 3.68, "Voronoi_volume_A3": 15.1, "from_the_nearest_Rh_site_A": 0.12, "Bader_charge_e": 1.49}, "emptiest_Rh_site_before_it_was_emptied": {"height_A": 1.27, "neighbours_A": {"Rh": [2.53, 2.65, 2.65, 2.65, 2.65, 2.66, 2.69, 2.69, 2.74, 2.74, 2.74]}, "next_atom_beyond_those_A": 3.69, "Voronoi_volume_A3": 14.1}, "nearest_atom_to_that_site_now_A": 2.58, "Be_to_that_A": 2.61, "over_the_lowest_form_eV": {"r²SCAN": 0.21}}, {"form": "E", "Be": {"height_A": 0.03, "neighbours_A": {"Rh": [2.61, 2.63, 2.65, 2.66, 2.66, 2.66, 2.67, 2.67, 2.68, 2.73, 2.74]}, "next_atom_beyond_those_A": 3.8, "Voronoi_volume_A3": 14.4, "from_the_nearest_Rh_site_A": 0.04, "Bader_charge_e": 1.43}, "emptiest_Rh_site_before_it_was_emptied": {"height_A": 1.27, "neighbours_A": {"Rh": [2.53, 2.65, 2.65, 2.65, 2.65, 2.66, 2.69, 2.69, 2.74, 2.74, 2.74]}, "next_atom_beyond_those_A": 3.69, "Voronoi_volume_A3": 14.1}, "nearest_atom_to_that_site_now_A": 2.35, "Be_to_that_A": 2.78, "over_the_lowest_form_eV": {"r²SCAN": 0.38}}, {"form": "F", "Be": {"height_A": 0.03, "neighbours_A": {"Rh": [2.59, 2.59, 2.63, 2.63, 2.65, 2.65, 2.65, 2.65, 2.69, 2.7, 2.79]}, "next_atom_beyond_those_A": 3.74, "Voronoi_volume_A3": 14.3, "from_the_nearest_Rh_site_A": 0.17, "Bader_charge_e": 1.42}, "emptiest_Rh_site_before_it_was_emptied": {"height_A": 1.27, "neighbours_A": {"Rh": [2.53, 2.65, 2.65, 2.65, 2.65, 2.66, 2.69, 2.69, 2.74, 2.74, 2.74]}, "next_atom_beyond_those_A": 3.69, "Voronoi_volume_A3": 14.1}, "nearest_atom_to_that_site_now_A": 2.36, "Be_to_that_A": 2.9, "over_the_lowest_form_eV": {"r²SCAN": 0.41}}, {"form": "G", "Be": {"height_A": 1.37, "neighbours_A": {"Rh": [2.46, 2.49, 2.5, 2.5, 2.63, 2.63, 2.66, 2.67, 2.67, 2.67]}, "next_atom_beyond_those_A": 3.64, "Voronoi_volume_A3": 13.8, "from_the_nearest_Rh_site_A": 0.18, "Bader_charge_e": 1.48}, "emptiest_Rh_site_before_it_was_emptied": {"height_A": 0.0, "neighbours_A": {"Rh": [2.69, 2.69, 2.72, 2.72, 2.72, 2.72, 2.74, 2.74, 2.74, 2.74, 2.74, 2.74]}, "next_atom_beyond_those_A": 3.84, "Voronoi_volume_A3": 14.5}, "nearest_atom_to_that_site_now_A": 2.61, "Be_to_that_A": 2.92, "over_the_lowest_form_eV": {"r²SCAN": 0.42}}, {"form": "H", "Be": {"height_A": 0.08, "neighbours_A": {"Rh": [2.59, 2.6, 2.63, 2.64, 2.66, 2.67, 2.69, 2.7, 2.7, 2.72, 2.74]}, "next_atom_beyond_those_A": 3.75, "Voronoi_volume_A3": 14.5, "from_the_nearest_Rh_site_A": 0.11, "Bader_charge_e": 1.41}, "emptiest_Rh_site_before_it_was_emptied": {"height_A": 2.33, "neighbours_A": {"Rh": [2.65, 2.65, 2.66, 2.69, 2.69, 2.7, 2.7, 2.7, 2.71, 2.71, 2.72, 2.72]}, "next_atom_beyond_those_A": 3.78, "Voronoi_volume_A3": 13.8}, "nearest_atom_to_that_site_now_A": 2.54, "Be_to_that_A": 2.82, "over_the_lowest_form_eV": {"r²SCAN": 0.69}}], "lowest_form_over_the_lowest_state_of_Be_here_eV": {"r²SCAN": 1.56, "PBEsol": 1.73, "RPBE": 1.47}, "main_hops": [{"hop": 1, "between_forms": ["C", "C"], "atoms_that_move_A": [["Be", 2.78]], "Be_at_the_top": {"height_A": 1.08, "neighbours_A": {"Rh": [2.34, 2.35, 2.37, 2.42]}, "next_atom_beyond_those_A": 2.72, "Voronoi_volume_A3": 15.6, "Bader_charge_e": 1.56}, "top_over_its_two_ends_eV": {"r²SCAN": [0.16, 0.16]}, "top_over_the_lowest_form_eV": {"r²SCAN": 0.19}}, {"hop": 2, "between_forms": ["F", "G"], "atoms_that_move_A": [["Be", 3.08]], "Be_at_the_top": {"height_A": 0.7, "neighbours_A": {"Rh": [2.19, 2.29, 2.3]}, "next_atom_beyond_those_A": 2.86, "Voronoi_volume_A3": 17.1, "Bader_charge_e": 1.55}, "top_over_its_two_ends_eV": {"r²SCAN": [0.55, 0.54]}, "top_over_the_lowest_form_eV": {"r²SCAN": 0.96}}, {"hop": 3, "between_forms": ["D", "A"], "atoms_that_move_A": [["Rh", 2.59]], "Rh_at_the_top": {"height_A": 1.04, "neighbours_A": {"Rh": [2.45, 2.48, 2.52, 2.56, 2.65, 2.9, 2.93], "Be": [2.79]}, "next_atom_beyond_those_A": 3.2, "Voronoi_volume_A3": 16.6, "Bader_charge_e": -0.02}, "top_over_its_two_ends_eV": {"r²SCAN": [0.88, 1.09]}, "top_over_the_lowest_form_eV": {"r²SCAN": 1.09}}, {"hop": 4, "between_forms": ["F", "H"], "atoms_that_move_A": [["Rh", 2.47]], "Rh_at_the_top": {"height_A": 1.26, "neighbours_A": {"Be": [2.26], "Rh": [2.44, 2.49, 2.58, 2.63, 2.84]}, "next_atom_beyond_those_A": 3.06, "Voronoi_volume_A3": 16.9, "Bader_charge_e": -0.32}, "top_over_its_two_ends_eV": {"r²SCAN": [0.81, 0.53]}, "top_over_the_lowest_form_eV": {"r²SCAN": 1.22}}, {"hop": 5, "between_forms": ["E", "H"], "atoms_that_move_A": [["Rh", 2.53]], "Rh_at_the_top": {"height_A": 1.43, "neighbours_A": {"Be": [2.27], "Rh": [2.46, 2.53, 2.67, 2.73, 2.74, 2.75]}, "next_atom_beyond_those_A": 3.17, "Voronoi_volume_A3": 16.7, "Bader_charge_e": -0.39}, "top_over_its_two_ends_eV": {"r²SCAN": [0.95, 0.64]}, "top_over_the_lowest_form_eV": {"r²SCAN": 1.33}}], "lowest_route_along_[1-10]": {"hops_in_a_repeat": 5, "repeat_A": {"[1-10]": 2.69, "[33-2]": 0.0}, "highest_hop": 3, "migration_barrier_eV": {"r²SCAN": 1.09, "PBEsol": 1.14, "RPBE": 1.01}}, "lowest_route_along_[33-2]": {"hops_in_a_repeat": 8, "repeat_A": {"[1-10]": 1.34, "[33-2]": 4.46}, "highest_hop": 5, "migration_barrier_eV": {"r²SCAN": 1.33, "PBEsol": 1.43, "RPBE": 1.22}}}, {"defect": "Be as an interstitial, or on a site beside an interstitial Rh atom", "searched": {"PET-MAD": {"starts": 115, "forms": 17, "paths": 135}, "r²SCAN": {"forms": 3, "paths": 6, "further_tops_looked_at": 6}}, "forms": [{"form": "A", "Be": {"height_A": 0.0, "neighbours_A": {"Rh": [2.14, 2.14, 2.18, 2.18, 2.18, 2.18]}, "next_atom_beyond_those_A": 2.55, "Voronoi_volume_A3": 9.4, "from_the_nearest_Rh_site_A": 1.99, "Bader_charge_e": 1.59}, "over_the_lowest_form_eV": {"r²SCAN": 0.0}}, {"form": "B", "Be": {"height_A": 1.74, "neighbours_A": {"Rh": [2.07, 2.07, 2.08, 2.08, 2.1, 2.12]}, "next_atom_beyond_those_A": 3.27, "Voronoi_volume_A3": 9.1, "from_the_nearest_Rh_site_A": 1.86, "Bader_charge_e": 1.55}, "over_the_lowest_form_eV": {"r²SCAN": 1.47}}, {"form": "C", "Be": {"height_A": 0.01, "neighbours_A": {"Rh": [1.94, 2.05, 2.05]}, "next_atom_beyond_those_A": 2.3, "Voronoi_volume_A3": 10.4, "from_the_nearest_Rh_site_A": 1.08, "Bader_charge_e": 1.55}, "host_atoms_well_off_their_sites": 1, "over_the_lowest_form_eV": {"r²SCAN": 2.35}}], "lowest_form_over_the_lowest_state_of_Be_here_eV": {"r²SCAN": 0.0, "PBEsol": 0.03, "RPBE": 0.0}, "main_hops": [{"hop": 1, "between_forms": ["A", "C"], "atoms_that_move_A": [["Be", 2.17], ["Rh", 0.89]], "Be_at_the_top": {"height_A": 0.0, "neighbours_A": {"Rh": [1.96, 2.02, 2.02, 2.24, 2.24]}, "next_atom_beyond_those_A": 2.64, "Voronoi_volume_A3": 10.4, "Bader_charge_e": 1.55}, "top_over_its_two_ends_eV": {"r²SCAN": [2.39, 0.04]}, "top_over_the_lowest_form_eV": {"r²SCAN": 2.39}}, {"hop": 2, "between_forms": ["A", "C"], "atoms_that_move_A": [["Be", 2.96], ["Rh", 0.86]], "Be_at_the_top": {"height_A": 0.0, "neighbours_A": {"Rh": [1.99, 1.99, 2.05, 2.06, 2.48, 2.49]}, "next_atom_beyond_those_A": 3.24, "Voronoi_volume_A3": 10.4, "Bader_charge_e": 1.52}, "top_over_its_two_ends_eV": {"r²SCAN": [2.43, 0.07]}, "top_over_the_lowest_form_eV": {"r²SCAN": 2.43}}, {"hop": 3, "between_forms": ["A", "B"], "atoms_that_move_A": [["Be", 3.18]], "Be_at_the_top": {"height_A": 1.05, "neighbours_A": {"Rh": [1.91, 2.03, 2.1, 2.13]}, "next_atom_beyond_those_A": 2.72, "Voronoi_volume_A3": 11.0, "Bader_charge_e": 1.56}, "top_over_its_two_ends_eV": {"r²SCAN": [2.79, 1.32]}, "top_over_the_lowest_form_eV": {"r²SCAN": 2.79}}], "lowest_route_along_[1-10]": {"hops_in_a_repeat": 2, "repeat_A": {"[1-10]": 2.69, "[33-2]": 0.0}, "highest_hop": 2, "migration_barrier_eV": {"r²SCAN": 2.43, "PBEsol": 2.6, "RPBE": 2.26}}, "lowest_route_along_[33-2]": {"hops_in_a_repeat": 2, "repeat_A": {"[1-10]": 1.34, "[33-2]": 4.46}, "highest_hop": 3, "migration_barrier_eV": {"r²SCAN": 2.79, "PBEsol": 2.98, "RPBE": 2.6}}}], "result": {"in the perfect crystal": {"carried_in_r²SCAN_by": "Be in place of Rh, with one Rh vacancy", "activation_energy_eV": {"r²SCAN": 3.01, "PBEsol": 3.36, "RPBE": 2.78}}, "along [1-10]": {"carried_in_r²SCAN_by": "Be as an interstitial, or on a site beside an interstitial Rh atom", "activation_energy_eV": {"r²SCAN": 2.43, "PBEsol": 2.63, "RPBE": 2.26}}, "along [33-2]": {"carried_in_r²SCAN_by": "Be as an interstitial, or on a site beside an interstitial Rh atom", "activation_energy_eV": {"r²SCAN": 2.79, "PBEsol": 3.01, "RPBE": 2.6}}, "segregation_energy_eV_negative_if_bound": {"r²SCAN": -0.21, "PBEsol": -0.19, "RPBE": -0.22}, "easiest_top_over_the_lowest_state_in_the_perfect_crystal_eV": {"r²SCAN": 2.22, "PBEsol": 2.45, "RPBE": 2.04}, "easiest_direction_less_the_perfect_crystal_eV": {"r²SCAN": -0.58, "PBEsol": -0.73, "RPBE": -0.52}, "agreement": "The methods agree on the sign. In r²SCAN, PBEsol and RPBE the activation energy is lower along the boundary. They span 0.21 eV, or 29% of the largest.", "with_the_segregation_energy_counted": {"about": "That difference plus the segregation energy is the change in the activation energy of the flux of Be, while it's dilute and in equilibrium with the perfect crystal. A strongly bound one soon fills its sites, and then gains less.", "easiest_direction_less_the_perfect_crystal_eV": {"r²SCAN": -0.79, "PBEsol": -0.91, "RPBE": -0.74}, "agreement": "The methods agree on the sign. In r²SCAN, PBEsol and RPBE that flux has a lower activation energy along the boundary. They span 0.17 eV, or 19% of the largest."}, "log10_rates": {"about": "The common logarithm of (kT/h) exp(−E/kT), per second, with that activation energy as E. The prefactor is assumed, and entropies and correlation are left out, so it may be off by a few powers of ten.", "at_100_C": {"easiest direction": {"r²SCAN": -19.9, "PBEsol": -22.6, "RPBE": -17.6, "spread": 5.0}, "perfect crystal": {"r²SCAN": -27.8, "PBEsol": -32.5, "RPBE": -24.7, "spread": 7.8}}, "at_400_C": {"easiest direction": {"r²SCAN": -5.0, "PBEsol": -6.5, "RPBE": -3.8, "spread": 2.7}, "perfect crystal": {"r²SCAN": -9.4, "PBEsol": -12.0, "RPBE": -7.7, "spread": 4.3}}}}, "structures": {"of": "Be as an interstitial, or on a site beside an interstitial Rh atom, at the boundary, relaxed in r²SCAN", "cell_A": [[9.4061, 4.4566, 0.0], [0.0, 8.9132, 0.0], [0.0, 0.0, 27.7499]], "boundary_at_z_A": 13.87, "symbols": "Rh Rh Rh Rh Rh Rh Rh Rh Rh Rh Rh Rh Rh Rh Rh Rh Rh Rh Rh Rh Rh Rh Rh Rh Rh Rh Rh Rh Rh Rh Rh Rh Rh Rh Rh Rh Rh Rh Rh Rh Rh Rh Rh Rh Rh Rh Rh Rh Rh Rh Rh Rh Rh Rh Rh Rh Rh Rh Rh Rh Rh Rh Rh Rh Rh Rh Rh Rh Rh Rh Rh Rh Rh Rh Rh Rh Rh Rh Rh Rh Rh Rh Rh Rh Rh Rh Rh Rh Rh Rh Rh Rh Rh Rh Rh Rh Rh Rh Rh Rh Rh Rh Rh Rh Rh Rh Rh Rh Rh Rh Rh Rh Rh Rh Rh Rh Rh Rh Rh Rh Rh Rh Rh Rh Rh Rh Rh Rh Rh Rh Rh Rh Rh Rh Rh Rh Rh Rh Rh Rh Rh Rh Rh Rh Rh Rh Rh Rh Rh Rh Rh Rh Rh Rh Rh Rh Rh Rh Rh Rh Rh Rh Rh Rh Rh Rh Rh Rh Be", "lowest_form_A": [[1.34, 3.24, 0.0], [2.69, 1.21, 1.27], [2.69, 1.21, 26.48], [2.69, 7.7, 0.0], [4.03, 5.67, 1.27], [4.03, 5.67, 26.48], [4.03, 12.15, 0.0], [5.38, 10.12, 1.27], [5.38, 10.12, 26.48], [5.38, 7.7, 0.0], [6.72, 5.67, 1.27], [6.72, 5.67, 26.48], [6.72, 12.15, 0.0], [8.06, 10.12, 1.27], [8.06, 10.12, 26.48], [8.06, 7.7, 0.0], [9.41, 5.67, 1.27], [9.41, 5.67, 26.48], [9.41, 12.15, 0.0], [10.75, 10.12, 1.27], [10.75, 10.12, 26.48], [2.69, 3.65, 2.32], [1.34, 1.63, 3.5], [1.34, 4.06, 4.64], [2.69, 2.03, 5.78], [1.34, 0.01, 6.92], [1.34, 2.44, 8.06], [2.69, 0.42, 9.21], [2.67, 2.84, 10.33], [1.34, 0.83, 11.53], [1.33, 3.27, 12.6], [2.67, 1.22, 13.87], [1.33, 3.27, 15.15], [1.34, 0.83, 16.22], [2.67, 2.84, 17.42], [2.69, 0.41, 18.54], [1.34, 2.44, 19.69], [1.34, 0.01, 20.82], [2.69, 2.03, 21.97], [1.34, 4.06, 23.11], [1.34, 1.63, 24.25], [2.69, 3.65, 25.43], [4.03, 8.11, 2.32], [2.69, 6.09, 3.5], [2.69, 8.51, 4.64], [4.03, 6.49, 5.78], [2.69, 4.46, 6.93], [2.69, 6.9, 8.07], [4.03, 4.87, 9.22], [4.03, 7.29, 10.36], [2.67, 5.28, 11.53], [2.67, 7.74, 12.59], [3.94, 5.8, 13.87], [2.67, 7.74, 15.16], [2.68, 5.28, 16.22], [4.03, 7.29, 17.39], [4.03, 4.87, 18.52], [2.69, 6.9, 19.68], [2.69, 4.46, 20.82], [4.03, 6.49, 21.96], [2.69, 8.51, 23.11], [2.69, 6.09, 24.25], [4.03, 8.11, 25.43], [5.37, 12.56, 2.32], [4.03, 10.54, 3.5], [4.03, 12.97, 4.64], [5.37, 10.94, 5.78], [4.03, 8.92, 6.93], [4.03, 11.35, 8.07], [5.37, 9.32, 9.21], [5.37, 11.75, 10.35], [4.03, 9.72, 11.52], [3.95, 12.1, 12.57], [5.37, 10.16, 13.87], [3.95, 12.1, 15.18], [4.03, 9.72, 16.23], [5.37, 11.75, 17.4], [5.37, 9.32, 18.54], [4.03, 11.35, 19.68], [4.03, 8.92, 20.82], [5.37, 10.94, 21.97], [4.03, 12.97, 23.11], [4.03, 10.54, 24.25], [5.37, 12.56, 25.43], [6.72, 8.11, 2.32], [5.37, 6.09, 3.5], [5.37, 8.51, 4.64], [6.72, 6.49, 5.78], [5.37, 4.46, 6.93], [5.37, 6.9, 8.08], [6.71, 4.87, 9.23], [6.72, 7.29, 10.36], [5.37, 5.27, 11.56], [5.37, 7.74, 12.6], [6.81, 5.8, 13.87], [5.37, 7.74, 15.15], [5.37, 5.27, 16.19], [6.72, 7.29, 17.39], [6.71, 4.87, 18.52], [5.37, 6.9, 19.67], [5.37, 4.46, 20.82], [6.72, 6.49, 21.96], [5.37, 8.51, 23.11], [5.37, 6.09, 24.25], [6.72, 8.11, 25.43], [8.06, 12.56, 2.32], [6.72, 10.54, 3.5], [6.72, 12.97, 4.64], [8.06, 10.94, 5.78], [6.72, 8.92, 6.93], [6.72, 11.35, 8.07], [8.06, 9.33, 9.21], [8.08, 11.76, 10.33], [6.72, 9.72, 11.52], [6.8, 12.1, 12.57], [8.07, 10.13, 13.87], [6.8, 12.1, 15.18], [6.72, 9.72, 16.23], [8.08, 11.76, 17.42], [8.06, 9.33, 18.54], [6.72, 11.35, 19.68], [6.72, 8.92, 20.82], [8.06, 10.94, 21.97], [6.72, 12.97, 23.11], [6.72, 10.54, 24.25], [8.06, 12.56, 25.43], [9.4, 8.11, 2.32], [8.06, 6.09, 3.5], [8.06, 8.51, 4.64], [9.4, 6.49, 5.78], [8.06, 4.46, 6.93], [8.06, 6.9, 8.07], [9.41, 4.88, 9.21], [9.4, 7.3, 10.35], [8.07, 5.28, 11.53], [8.08, 7.74, 12.59], [9.41, 5.69, 13.87], [8.08, 7.74, 15.16], [8.07, 5.28, 16.22], [9.4, 7.3, 17.4], [9.41, 4.88, 18.54], [8.06, 6.9, 19.68], [8.06, 4.46, 20.82], [9.4, 6.49, 21.97], [8.06, 8.51, 23.11], [8.06, 6.09, 24.25], [9.4, 8.11, 25.43], [10.75, 12.56, 2.32], [9.41, 10.54, 3.5], [9.4, 12.97, 4.64], [10.75, 10.94, 5.78], [9.4, 8.92, 6.92], [9.41, 11.35, 8.06], [10.75, 9.33, 9.21], [10.75, 11.76, 10.35], [9.41, 9.75, 11.53], [9.41, 12.18, 12.6], [10.74, 10.15, 13.87], [9.41, 12.18, 15.15], [9.41, 9.75, 16.22], [10.75, 11.76, 17.4], [10.75, 9.33, 18.54], [9.41, 11.35, 19.69], [9.4, 8.92, 20.82], [10.75, 10.94, 21.97], [9.4, 12.97, 23.11], [9.4, 10.54, 24.25], [10.75, 12.56, 25.43], [5.37, 4.21, 13.88]], "top_of_the_easiest_route_A": [[1.34, 3.24, 0.0], [2.69, 1.21, 1.27], [2.69, 1.21, 26.48], [2.69, 7.7, 0.0], [4.03, 5.67, 1.27], [4.03, 5.67, 26.48], [4.03, 12.15, 0.0], [5.38, 10.12, 1.27], [5.38, 10.12, 26.48], [5.38, 7.7, 0.0], [6.72, 5.67, 1.27], [6.72, 5.67, 26.48], [6.72, 12.15, 0.0], [8.06, 10.12, 1.27], [8.06, 10.12, 26.48], [8.06, 7.7, 0.0], [9.41, 5.67, 1.27], [9.41, 5.67, 26.48], [9.41, 12.15, 0.0], [10.75, 10.12, 1.27], [10.75, 10.12, 26.48], [2.69, 3.65, 2.32], [1.34, 1.63, 3.5], [1.34, 4.06, 4.64], [2.68, 2.03, 5.78], [1.34, 0.01, 6.92], [1.34, 2.44, 8.06], [2.68, 0.42, 9.2], [2.69, 2.84, 10.35], [1.34, 0.82, 11.52], [1.34, 3.26, 12.6], [2.56, 1.26, 13.87], [1.34, 3.26, 15.15], [1.34, 0.82, 16.23], [2.69, 2.84, 17.4], [2.68, 0.41, 18.55], [1.34, 2.44, 19.69], [1.34, 0.01, 20.84], [2.68, 2.03, 21.98], [1.34, 4.06, 23.11], [1.34, 1.63, 24.25], [2.69, 3.65, 25.43], [4.03, 8.11, 2.32], [2.69, 6.09, 3.5], [2.69, 8.51, 4.64], [4.03, 6.49, 5.78], [2.69, 4.46, 6.92], [2.69, 6.9, 8.06], [4.02, 4.87, 9.2], [4.02, 7.3, 10.34], [2.69, 5.28, 11.52], [2.69, 7.72, 12.6], [4.05, 5.67, 13.87], [2.69, 7.72, 15.15], [2.69, 5.28, 16.23], [4.02, 7.3, 17.41], [4.03, 4.87, 18.55], [2.69, 6.9, 19.69], [2.69, 4.46, 20.84], [4.03, 6.49, 21.97], [2.69, 8.51, 23.11], [2.69, 6.09, 24.25], [4.03, 8.11, 25.43], [5.37, 12.56, 2.32], [4.03, 10.54, 3.5], [4.03, 12.97, 4.63], [5.37, 10.94, 5.78], [4.03, 8.92, 6.92], [4.03, 11.35, 8.06], [5.37, 9.33, 9.22], [5.37, 11.75, 10.34], [4.01, 9.72, 11.49], [4.04, 12.15, 12.61], [5.01, 9.8, 13.87], [4.04, 12.15, 15.14], [4.01, 9.73, 16.26], [5.37, 11.75, 17.41], [5.37, 9.33, 18.53], [4.03, 11.36, 19.68], [4.03, 8.92, 20.82], [5.37, 10.94, 21.97], [4.03, 12.97, 23.12], [4.03, 10.54, 24.25], [5.37, 12.56, 25.43], [6.72, 8.11, 2.32], [5.37, 6.09, 3.5], [5.38, 8.51, 4.64], [6.72, 6.49, 5.78], [5.37, 4.46, 6.92], [5.38, 6.9, 8.07], [6.72, 4.88, 9.21], [6.72, 7.31, 10.35], [5.34, 5.3, 11.5], [5.37, 7.66, 12.58], [6.72, 5.71, 13.87], [5.37, 7.66, 15.17], [5.34, 5.3, 16.25], [6.72, 7.31, 17.4], [6.72, 4.87, 18.54], [5.38, 6.9, 19.68], [5.37, 4.46, 20.83], [6.72, 6.49, 21.97], [5.38, 8.51, 23.11], [5.37, 6.09, 24.25], [6.72, 8.11, 25.43], [8.06, 12.56, 2.32], [6.72, 10.54, 3.5], [6.72, 12.97, 4.64], [8.06, 10.94, 5.78], [6.72, 8.92, 6.93], [6.72, 11.36, 8.07], [8.06, 9.33, 9.22], [8.06, 11.75, 10.34], [6.72, 9.76, 11.63], [6.72, 12.33, 12.48], [8.43, 9.8, 13.87], [6.72, 12.33, 15.27], [6.72, 9.76, 16.12], [8.06, 11.75, 17.41], [8.06, 9.33, 18.53], [6.72, 11.36, 19.68], [6.72, 8.92, 20.82], [8.06, 10.94, 21.97], [6.72, 12.97, 23.11], [6.72, 10.54, 24.25], [8.06, 12.56, 25.43], [9.4, 8.11, 2.32], [8.06, 6.09, 3.5], [8.06, 8.51, 4.64], [9.4, 6.49, 5.78], [8.06, 4.46, 6.92], [8.06, 6.9, 8.07], [9.41, 4.87, 9.2], [9.41, 7.3, 10.34], [8.1, 5.3, 11.5], [8.06, 7.66, 12.58], [9.38, 5.67, 13.87], [8.06, 7.66, 15.17], [8.1, 5.3, 16.25], [9.41, 7.3, 17.41], [9.41, 4.87, 18.55], [8.06, 6.9, 19.68], [8.06, 4.46, 20.83], [9.4, 6.49, 21.97], [8.06, 8.51, 23.11], [8.06, 6.09, 24.25], [9.4, 8.11, 25.43], [10.75, 12.56, 2.32], [9.4, 10.54, 3.5], [9.4, 12.97, 4.63], [10.75, 10.94, 5.78], [9.4, 8.92, 6.92], [9.41, 11.35, 8.06], [10.76, 9.33, 9.2], [10.74, 11.75, 10.35], [9.43, 9.72, 11.49], [9.39, 12.15, 12.61], [10.88, 10.18, 13.87], [9.39, 12.15, 15.14], [9.43, 9.72, 16.26], [10.75, 11.75, 17.4], [10.76, 9.33, 18.55], [9.41, 11.36, 19.68], [9.4, 8.92, 20.82], [10.75, 10.94, 21.97], [9.4, 12.97, 23.12], [9.4, 10.54, 24.25], [10.75, 12.56, 25.43], [6.72, 1.91, 13.88]]}, "run_times": ["search for forms and paths on the learned potential PET-MAD, 20 runs (107 to 169 atoms): 2 to 937 s each on 8 vCPUs (AMD EPYC, Intel Xeon).", "search for forms and paths on the learned potential PET-MAD, 2 runs (167 to 169 atoms): 532 to 1,612 s each on 16 vCPUs (Intel Xeon).", "force constants on the learned potential PET-MAD, from which DFT's optimiser starts, 17 runs (167 to 169 atoms): 49 to 236 s each on 8 vCPUs (AMD EPYC, Intel Xeon).", "r²SCAN relaxations of forms, paths and saddles in the DFT code, 18 runs (167 to 169 atoms): 16 to 65 s each on one H100.", "r²SCAN single point, with a search for lower electronic states, in the DFT code, 28 runs (107 to 169 atoms): 34 to 83 s each on one H100.", "PBEsol stresses of the perfect crystal, for its lattice, in the DFT code (1 atoms): 6 s on 16 vCPUs (AMD EPYC).", "PBEsol single point, with a search for lower electronic states, in the DFT code, 10 runs (167 to 169 atoms): 29 to 46 s each on one H100.", "RPBE stresses of the perfect crystal, for its lattice, in the DFT code (1 atoms): 5 s on 16 vCPUs (AMD EPYC).", "RPBE single point, with a search for lower electronic states, in the DFT code, 9 runs (167 to 169 atoms): 32 to 38 s each on one H100.", "r²SCAN single point, with a search for lower electronic states, in the DFT code, 2 runs (108 to 168 atoms): 39 to 84 s each on one H200.", "RPBE single point, with a search for lower electronic states, in the DFT code (168 atoms): 39 s on one H200.", "r²SCAN relaxations of forms, paths and saddles in the DFT code, 8 runs (107 to 109 atoms): 263 to 724 s each on 8 vCPUs (AMD EPYC 9755).", "PBEsol single point, with a search for lower electronic states, in the DFT code, 7 runs (107 to 109 atoms): 139 to 408 s each on 8 vCPUs (AMD EPYC, AMD EPYC 9755).", "RPBE single point, with a search for lower electronic states, in the DFT code, 7 runs (107 to 109 atoms): 259 to 715 s each on 8 vCPUs (AMD EPYC, AMD EPYC 9755)."]}